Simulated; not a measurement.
{"series": "Al clusters on bare cubic TaN(100), distorted", "what_changes": "the number of atoms", "about": "These values are gathered from the members' own records, and the series may have further members that aren't given here. A pair of members is compared in the methods that have both. The methods disagree on it if two put it in opposite orders, each by more than any stated margin, and it's otherwise too close to tell if one is within that margin. Signs are counted likewise. A percentage is null where the mean size is within the margin. Agreement between methods doesn't show that they're right.", "quantities": [{"quantity": "binding of the last atom, against a lone adatom, in eV", "methods_and_checks": ["Slab DFT in our DFT code, on the lowest flat and heaped clusters that a search with learned potentials and DFT found. Each semilocal method relaxed those, and any hybrid's or VASP's values are single points. A positive binding is a gain. One that breaks or much stretches a bond of the slab counts as reacted, and is used only where no other was found, or where most clusters react. A cluster is heaped if an atom sits on top of others, or stands over 1.2 Å above one and clearly further from the slab, so an upright one counts. Any other is called flat, and can be tilted, puckered or even three-dimensional. Either may be a saddle. This method missed our own marks against measurements. In r²SCAN+rVV10, dimers' binding on metals had a median error of 47% (0.09 eV; always guessing the measured median gives 34%), too strong in 6 of 14, with the right sign in 10 of 11 changes over 0.1 eV. Lone atoms' binding, nearly all on metals, had a median error of 26% (0.53 eV; always guessing the measured median gives 15%), too strong in 21 of 26, with the right sign in 48 of 62 changes over 0.1 eV. Whether the flat cluster of six is the lower gave the observed wetting in 50 of 59 pairs, and wrongly said 'wets' in 9 and 'does not wet' in 0, while guessing that metals alone are wetted gets 50. No nitride, silica or passivated face was among these. The search can miss a form's lowest cluster, and the slab, its mesh or a sheet's cell can be too small. A search of twice the effort from another seed, on 25 random pairs whose surface mostly stays intact, ended over 0.1 eV lower for 8 of 129 structures and as much higher for 1 (by at most 1.2 eV, or 11% of that one's binding against free atoms). It found 6 forms that the first hadn't, and missed 3. With a denser mesh (and a metal one layer thicker) or a wider sheet, the binding per atom of 12 clusters of four against free atoms moved by at most 0.09 eV (2%). Heaped less flat moved by at most 0.11 eV (10% of its mean size), but for one case whose new search missed the lowest heap, by 2.0 eV."], "members": [{"member": "2 atoms", "note": "Its own record lists doubts.", "PBEsol": 0.46, "r²SCAN+rVV10": 0.24, "RPBE": 0.24}, {"member": "3 atoms", "note": "Its own record lists doubts.", "PBEsol": 0.28, "r²SCAN+rVV10": 0.21, "RPBE": 0.28}, {"member": "4 atoms", "note": "Its own record lists doubts.", "PBEsol": 0.26, "r²SCAN+rVV10": 0.35, "RPBE": 0.21}, {"member": "5 atoms", "note": "Its own record lists doubts.", "PBEsol": 0.26, "r²SCAN+rVV10": 0.17, "RPBE": 0.24}, {"member": "6 atoms", "note": "Its own record lists doubts.", "PBEsol": 0.33, "r²SCAN+rVV10": 0.26, "RPBE": 0.42}], "agreement": {"margin": 0.05, "all methods": {"on_each_member's_sign": {"agree": 5, "disagree": 0}, "on_each_pair's_order": {"agree": 1, "disagree": 4, "too_close_to_tell": 5}}, "r²SCAN+rVV10 against PBEsol": {"on_each_member's_sign": {"agree": 5, "disagree": 0}, "on_each_pair's_order": {"agree": 2, "disagree": 2, "too_close_to_tell": 6}, "mean_difference": -0.072, "mean_absolute_difference_as_percent_of_the_mean_size": 34.0, "mean_absolute_difference_in_changes_between_members_as_percent_of_their_mean_size": 136.2}, "RPBE against PBEsol": {"on_each_member's_sign": {"agree": 5, "disagree": 0}, "on_each_pair's_order": {"agree": 2, "disagree": 1, "too_close_to_tell": 7}, "mean_difference": -0.04, "mean_absolute_difference_as_percent_of_the_mean_size": 23.9, "mean_absolute_difference_in_changes_between_members_as_percent_of_their_mean_size": 142.6}}}, {"quantity": "energy per atom over the bulk metal, in eV", "methods_and_checks": ["Slab DFT in our DFT code, on the lowest flat and heaped clusters that a search with learned potentials and DFT found. Each semilocal method relaxed those, and any hybrid's or VASP's values are single points. A positive binding is a gain. One that breaks or much stretches a bond of the slab counts as reacted, and is used only where no other was found, or where most clusters react. A cluster is heaped if an atom sits on top of others, or stands over 1.2 Å above one and clearly further from the slab, so an upright one counts. Any other is called flat, and can be tilted, puckered or even three-dimensional. Either may be a saddle. This method missed our own marks against measurements. In r²SCAN+rVV10, dimers' binding on metals had a median error of 47% (0.09 eV; always guessing the measured median gives 34%), too strong in 6 of 14, with the right sign in 10 of 11 changes over 0.1 eV. Lone atoms' binding, nearly all on metals, had a median error of 26% (0.53 eV; always guessing the measured median gives 15%), too strong in 21 of 26, with the right sign in 48 of 62 changes over 0.1 eV. Whether the flat cluster of six is the lower gave the observed wetting in 50 of 59 pairs, and wrongly said 'wets' in 9 and 'does not wet' in 0, while guessing that metals alone are wetted gets 50. No nitride, silica or passivated face was among these. The search can miss a form's lowest cluster, and the slab, its mesh or a sheet's cell can be too small. A search of twice the effort from another seed, on 25 random pairs whose surface mostly stays intact, ended over 0.1 eV lower for 8 of 129 structures and as much higher for 1 (by at most 1.2 eV, or 11% of that one's binding against free atoms). It found 6 forms that the first hadn't, and missed 3. With a denser mesh (and a metal one layer thicker) or a wider sheet, the binding per atom of 12 clusters of four against free atoms moved by at most 0.09 eV (2%). Heaped less flat moved by at most 0.11 eV (10% of its mean size), but for one case whose new search missed the lowest heap, by 2.0 eV."], "members": [{"member": "2 atoms", "note": "Its own record lists doubts.", "PBEsol": 0.22, "r²SCAN+rVV10": 0.24, "RPBE": 0.41}, {"member": "3 atoms", "note": "Its own record lists doubts.", "PBEsol": 0.2, "r²SCAN+rVV10": 0.21, "RPBE": 0.36}, {"member": "4 atoms", "note": "Its own record lists doubts.", "PBEsol": 0.2, "r²SCAN+rVV10": 0.16, "RPBE": 0.35}, {"member": "5 atoms", "note": "Its own record lists doubts.", "PBEsol": 0.19, "r²SCAN+rVV10": 0.16, "RPBE": 0.34}, {"member": "6 atoms", "note": "Its own record lists doubts.", "PBEsol": 0.18, "r²SCAN+rVV10": 0.15, "RPBE": 0.3}], "agreement": {"margin": 0.04, "all methods": {"on_each_member's_sign": {"agree": 5, "disagree": 0}, "on_each_pair's_order": {"agree": 0, "disagree": 0, "too_close_to_tell": 10}}, "r²SCAN+rVV10 against PBEsol": {"on_each_member's_sign": {"agree": 5, "disagree": 0}, "on_each_pair's_order": {"agree": 0, "disagree": 0, "too_close_to_tell": 10}, "mean_difference": -0.014, "mean_absolute_difference_as_percent_of_the_mean_size": 13.1, "mean_absolute_difference_in_changes_between_members_as_percent_of_their_mean_size": null}, "RPBE against PBEsol": {"on_each_member's_sign": {"agree": 5, "disagree": 0}, "on_each_pair's_order": {"agree": 0, "disagree": 0, "too_close_to_tell": 10}, "mean_difference": 0.154, "mean_absolute_difference_as_percent_of_the_mean_size": 77.8, "mean_absolute_difference_in_changes_between_members_as_percent_of_their_mean_size": null}}}, {"quantity": "heaped less flat, for the whole cluster (positive if flat is lower), in eV", "methods_and_checks": ["Slab DFT in our DFT code, on the lowest flat and heaped clusters that a search with learned potentials and DFT found. Each semilocal method relaxed those, and any hybrid's or VASP's values are single points. A positive binding is a gain. One that breaks or much stretches a bond of the slab counts as reacted, and is used only where no other was found, or where most clusters react. A cluster is heaped if an atom sits on top of others, or stands over 1.2 Å above one and clearly further from the slab, so an upright one counts. Any other is called flat, and can be tilted, puckered or even three-dimensional. Either may be a saddle. This method missed our own marks against measurements. In r²SCAN+rVV10, dimers' binding on metals had a median error of 47% (0.09 eV; always guessing the measured median gives 34%), too strong in 6 of 14, with the right sign in 10 of 11 changes over 0.1 eV. Lone atoms' binding, nearly all on metals, had a median error of 26% (0.53 eV; always guessing the measured median gives 15%), too strong in 21 of 26, with the right sign in 48 of 62 changes over 0.1 eV. Whether the flat cluster of six is the lower gave the observed wetting in 50 of 59 pairs, and wrongly said 'wets' in 9 and 'does not wet' in 0, while guessing that metals alone are wetted gets 50. No nitride, silica or passivated face was among these. The search can miss a form's lowest cluster, and the slab, its mesh or a sheet's cell can be too small. A search of twice the effort from another seed, on 25 random pairs whose surface mostly stays intact, ended over 0.1 eV lower for 8 of 129 structures and as much higher for 1 (by at most 1.2 eV, or 11% of that one's binding against free atoms). It found 6 forms that the first hadn't, and missed 3. With a denser mesh (and a metal one layer thicker) or a wider sheet, the binding per atom of 12 clusters of four against free atoms moved by at most 0.09 eV (2%). Heaped less flat moved by at most 0.11 eV (10% of its mean size), but for one case whose new search missed the lowest heap, by 2.0 eV."], "members": [{"member": "5 atoms", "note": "Its own record lists doubts.", "PBEsol": 0.14, "r²SCAN+rVV10": 0.3, "RPBE": -0.09}, {"member": "6 atoms", "note": "Its own record lists doubts.", "PBEsol": 0.0, "r²SCAN+rVV10": 0.05, "RPBE": -0.29}], "agreement": {"margin": 0.05, "all methods": {"on_each_member's_sign": {"agree": 0, "disagree": 1, "too_close_to_tell": 1}, "on_each_pair's_order": {"agree": 1, "disagree": 0}}, "r²SCAN+rVV10 against PBEsol": {"on_each_member's_sign": {"agree": 1, "disagree": 0, "too_close_to_tell": 1}, "on_each_pair's_order": {"agree": 1, "disagree": 0}, "mean_difference": 0.105, "mean_absolute_difference_as_percent_of_the_mean_size": 150.0, "mean_absolute_difference_in_changes_between_members_as_percent_of_their_mean_size": 78.6}, "RPBE against PBEsol": {"on_each_member's_sign": {"agree": 0, "disagree": 1, "too_close_to_tell": 1}, "on_each_pair's_order": {"agree": 1, "disagree": 0}, "mean_difference": -0.26, "mean_absolute_difference_as_percent_of_the_mean_size": 371.4, "mean_absolute_difference_in_changes_between_members_as_percent_of_their_mean_size": 42.9}}}]}